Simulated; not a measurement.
{"material": "Amm2 BaTiO₃(010) on Pbam PbZrO₃(001)", "family": "junctions of semiconductors and insulators", "design": {"substrate": "PbZrO3", "film": "BaTiO3 Amm2", "fit": 1}, "method": "One abrupt interface between two stoichiometric slabs in vacuum, at 0 K, with the film strained to the substrate. Indices are on the axes of each space group's standard setting. Each crystal was relaxed beforehand in r²SCAN+rVV10 in VASP. The learned potential PET-MAD ranked its faces and endings, and with D3 chose the arrangement, and but for magnetic metals and some other magnets set the film's thinning and inner displacements and each slab's far face, which DFT holds as they are. r²SCAN+rVV10 in our DFT code (PAW, 480 eV, dipole correction) relaxed up to 6 Å on each side of the interface, and the same atoms of each slab alone, for up to three pairs of endings. The values are those of the pair with the highest work of separation less the cost of its two cuts, which is the potential's less what the bare slabs gain in DFT. Band edges are those of the unstrained bulk crystals in HSE06, plus any spin–orbit shift from r²SCAN in VASP, lined up by the atoms' potentials in each slab's middle, and followed to the interface along any field there.", "check_against_measurements": {"summary": "The valence offsets were compared with published measurements on 103 pairs, whatever face was measured, and the conduction offsets on 40, many of them derived from measured gaps. They were 0.91 and 0.93 eV off (root mean square). Half of the valence offsets were within 0.38 eV, but 19 missed by over 1 eV, and the worst by 3.9 eV. Sorted afterwards, those with a face that is said to be made neutral by a partly filled plane, or with a warning of a field, did no better than predicting no change, and those with a gap of over 6 eV were about 1.2 eV off. The work and the dipole are unchecked. About a fifth of the library was added after this comparison: most of its magnets, ordered alloys and semimetals, every crystal of over 24 atoms, and those with Pr, Nd or a noble gas.", "properties": {"valence offset": {"bar": "missed, with a mean error in a change of 0.92 eV, against a bar of 0.35 and 1.76 for predicting no change", "least_change_taken_as_resolved": "0.95 eV"}, "conduction offset": {"bar": "missed, with a mean error in a change of 0.70 eV, against a bar of 0.35 and 1.42 for predicting no change", "least_change_taken_as_resolved": "0.95 eV"}}}, "warnings": ["Only those faces of PbZrO₃ that have small cells were tried, so it may have one of lower energy.", "Nothing tests how far the two crystals would react in time, or whether this interface could be grown. Other faces, endings or oxygen contents can give very different values."], "caution": "Some of these results are doubtful; see the notes after them.", "substrate": {"formula": "PbZrO3", "space_group": "Pbam", "lattice_lengths_A": [5.88, 11.804, 8.193], "face": "(001)", "cells_in_the_ending": 1, "outer_planes_before_relaxing": "O₄, Zr₄O₄ at 0.5 Å, Pb₄O₄ at 2.4 Å", "on_the_relaxed_bare_face": "each element's outermost atom lies at a depth of 0.0 Å for O, 0.4 Å for Zr and 2.2 Å for Pb", "hse06_gap_eV": 3.53, "r2scan_rvv10_gap_without_spin_orbit_coupling_eV": 3.12, "spin_orbit_coupling_included": true, "bare_ionisation_energy_eV": 5.81, "bare_electron_affinity_eV": 2.28}, "film": {"formula": "BaTiO3", "space_group": "Amm2", "lattice_lengths_A": [3.972, 5.668, 5.683], "face": "(010)", "cells_in_the_ending": 1, "outer_planes_before_relaxing": "O, BaTiO at 1.4 Å, O₂ at 2.8 Å (the cut goes through a plane of O₂, and leaves it partly filled, with O)", "on_the_relaxed_bare_face": "each element's outermost atom lies at a depth of 0.0 Å for O, 1.1 Å for Ba and 1.2 Å for Ti", "note": "The lattice lengths are the unstrained crystal's, and the bare levels the strained film's.", "hse06_gap_eV": 3.52, "r2scan_rvv10_gap_without_spin_orbit_coupling_eV": 2.44, "spin_orbit_coupling_included": true, "bare_ionisation_energy_eV": 6.94, "bare_electron_affinity_eV": 3.42}, "fit": "3 cells of BaTiO₃(010) on 1 of PbZrO₃(001), with [001] along [100], in 69.4 Å² and 225 atoms; the film is strained by +3.5% and −0.9% in the plane and +0.6% along its normal", "values": {"valence_offset_eV": -1.93, "conduction_offset_eV": -1.95, "work_of_separation_J_per_m2": 1.18, "shortest_distance_across_A": 2.09, "interface_dipole_eV": -0.81, "alignment": "staggered (type II), with the lower conduction edge in BaTiO₃ and the higher valence edge in PbZrO₃"}, "standard_errors": {"valence_offset_eV": 0.02, "conduction_offset_eV": 0.02, "interface_dipole_eV": 0.03}, "definitions": {"valence_offset_eV": "The film's valence edge less the substrate's.", "conduction_offset_eV": "The film's conduction edge less the substrate's.", "work_of_separation_J_per_m2": "The energy to part the interface into two relaxed slabs, with the film still strained.", "shortest_distance_across_A": "The shortest distance between an atom of the substrate and one of the film.", "interface_dipole_eV": "How far joining raises the film's levels against the substrate's, from where a common vacuum level puts them.", "standard_errors": "Rough allowances for tied endings, a field in a slab, charge in r²SCAN's bands or a semimetal's gap on the k-mesh. They aren't statistical, and leave out the method's own error."}, "search": ["the learned potential PET-MAD, with D3's dispersion, relaxed 30 placings of 3 pairs of endings, and has a work of separation of 1.28 J/m² for this one", "PbZrO₃ ends, before relaxing and in one cell of its face, in O₄, Zr₄O₄ at 0.5 Å, Pb₄O₄ at 2.4 Å", "BaTiO₃ ends, before relaxing and in one cell of its face, in O, BaTiO at 1.4 Å, O₂ at 2.8 Å (the cut goes through a plane of O₂, and leaves it partly filled, with O)"], "other_endings": ["in the same DFT with PbZrO₃ ending in Zr₄O₄, O₄ at 0.5 Å, Pb₄O₄ at 2.3 Å, which ranks 0.00 J/m² behind: valence offset −1.89 eV, conduction offset −1.91 eV, dipole −0.74 eV and work of separation 1.18 J/m², with a bare ionisation energy of 5.78 eV for PbZrO₃ and O–Zr nearest across (its joined cell's furthest atom, of O, moved 2.60 Å; less sure, for a rearranged joined cell)", "in the same DFT with PbZrO₃ ending in Pb₄O₄, Zr₄O₄ at 1.9 Å, O₄ at 2.3 Å, which ranks 0.73 J/m² behind: valence offset −1.33 eV, conduction offset −1.35 eV, dipole +0.23 eV and work of separation 0.46 J/m², with a bare ionisation energy of 5.37 eV for PbZrO₃ and O–Pb nearest across (its joined cell's furthest atom, of Ba, moved 0.63 Å)", "another pair of endings ties with the first, in this ranking or in the potential's alone, so its values could have come first"], "bonding": "shortest distance across 2.09 Å (O–Zr, the film's atom first); contacts within 1.17 times their covalent radii and 0.7 Å of both atoms' shortest: O–Zr 4.3 per nm² at 2.09–2.22 Å, Ba–O 5.8 per nm² at 2.64–3.14 Å", "structure": {"cell_A": [[5.88, 0.0, 0.0], [0.0, 11.804, 0.0], [0.0, 0.0, 57.6]], "symbols": "Pb Pb Pb Pb O O O O O O O O Zr Zr Zr Zr O O O O Pb Pb Pb Pb O O O O O O O O Zr Zr Zr Zr O O O O Pb Pb Pb Pb O O O O O O O O Zr Zr Zr Zr O O O O Pb Pb Pb Pb O O O O O O O O Zr Zr Zr Zr O O O O Pb Pb Pb Pb O O O O O O O O Zr Zr Zr Zr O O O O Pb Pb Pb Pb O O O O O O O O Zr Zr Zr Zr O O O O O Ba Ti O O O Ba Ti O O O Ba Ti O O O Ba Ti O O O Ba Ti O O O Ba Ti O O O Ba Ti O O O Ba Ti O O O Ba Ti O O O Ba Ti O O O Ba Ti O O O Ba Ti O O O Ba Ti O O O Ba Ti O O O Ba Ti O O O Ba Ti O O O Ba Ti O O O Ba Ti O O O Ba Ti O O O Ba Ti O O O Ba Ti O O", "substrate_atoms": 120, "positions_from_the_learned_potential_A": [[0.82, 1.59, 6.62], [4.79, 10.03, 6.96], [3.76, 4.32, 6.62], [1.85, 7.67, 6.96], [1.24, 9.85, 6.92], [4.61, 2.26, 7.09], [4.18, 7.85, 6.92], [1.67, 3.64, 7.09], [0.28, 0.32, 8.51], [3.23, 5.58, 8.52], [0.26, 6.09, 8.76], [3.19, 11.62, 8.75], [4.49, 7.27, 8.89], [1.43, 4.41, 9.02], [4.36, 1.49, 9.02], [1.54, 10.44, 8.89], [5.47, 9.19, 9.03], [0.03, 3.01, 9.53], [2.97, 2.89, 9.53], [2.53, 8.52, 9.03], [1.24, 1.54, 11.01], [4.63, 10.25, 11.02], [4.18, 4.36, 11.01], [1.69, 7.46, 11.02], [1.18, 10.56, 10.95], [4.71, 1.02, 11.03], [4.12, 7.15, 10.95], [1.77, 4.88, 11.03], [0.18, 2.82, 12.8], [5.7, 8.99, 12.8], [2.76, 8.72, 12.8], [3.12, 3.09, 12.8], [1.42, 4.43, 13.06], [4.46, 7.37, 13.06], [1.52, 10.34, 13.06], [4.36, 1.47, 13.06], [0.0, 5.9, 13.24], [2.94, 0.0, 13.24], [0.0, 0.0, 13.45], [2.94, 5.9, 13.45], [1.19, 1.45, 15.11], [4.69, 10.35, 15.11], [4.13, 4.45, 15.11], [1.75, 7.35, 15.11], [1.32, 9.95, 15.11], [4.56, 1.86, 15.11], [4.26, 7.76, 15.11], [1.62, 4.04, 15.11], [0.0, 0.0, 16.76], [2.94, 5.9, 16.76], [0.0, 5.9, 16.97], [2.94, 0.0, 16.97], [4.46, 7.37, 17.15], [1.42, 4.43, 17.15], [4.36, 1.47, 17.15], [1.52, 10.34, 17.15], [5.7, 8.99, 17.42], [0.18, 2.82, 17.42], [3.12, 3.09, 17.42], [2.76, 8.72, 17.42], [1.23, 1.52, 19.2], [4.65, 10.28, 19.2], [4.17, 4.38, 19.2], [1.71, 7.42, 19.2], [1.18, 10.69, 19.2], [4.7, 1.11, 19.2], [4.12, 7.01, 19.2], [1.76, 4.79, 19.2], [0.18, 2.82, 20.99], [5.7, 8.99, 20.99], [2.76, 8.72, 20.99], [3.12, 3.09, 20.99], [1.42, 4.43, 21.25], [4.46, 7.37, 21.25], [1.52, 10.34, 21.25], [4.36, 1.47, 21.25], [0.0, 5.9, 21.43], [2.94, 0.0, 21.43], [0.0, 0.0, 21.64], [2.94, 5.9, 21.64], [1.19, 1.45, 23.3], [4.69, 10.35, 23.3], [4.13, 4.45, 23.3], [1.75, 7.35, 23.3], [1.32, 9.95, 23.3], [4.56, 1.86, 23.3], [4.26, 7.76, 23.3], [1.62, 4.04, 23.3], [0.0, 0.0, 24.96], [2.94, 5.9, 24.96], [5.79, 5.81, 25.36], [2.91, 0.01, 25.1], [4.42, 7.46, 25.38], [1.47, 4.42, 25.32], [4.32, 1.45, 25.35], [1.49, 10.34, 25.38], [5.75, 8.94, 25.59], [0.2, 2.81, 25.65], [3.15, 3.1, 25.43], [2.73, 8.69, 25.51], [1.12, 1.51, 27.49], [4.44, 10.38, 28.02], [4.45, 4.55, 27.16], [1.62, 7.73, 27.52], [1.51, 10.4, 27.47], [4.47, 1.3, 27.43], [4.04, 7.06, 27.43], [1.93, 4.66, 27.35], [0.1, 2.95, 29.0], [5.78, 8.85, 29.37], [2.95, 8.82, 29.41], [2.89, 3.04, 29.78], [1.47, 4.53, 29.23], [4.42, 7.22, 29.46], [1.47, 10.42, 29.55], [4.37, 1.66, 29.45], [5.76, 5.77, 29.08], [3.05, 0.02, 29.72], [5.86, 0.02, 29.46], [2.74, 5.95, 30.03], [4.65, 10.3, 50.98], [3.23, 8.34, 49.88], [0.03, 10.3, 49.8], [0.51, 8.33, 49.88], [4.84, 10.3, 48.35], [1.98, 10.3, 48.42], [0.33, 8.34, 46.96], [3.15, 10.33, 47.01], [3.37, 8.32, 47.0], [1.94, 10.29, 45.6], [4.88, 10.29, 45.52], [3.26, 8.35, 44.14], [0.21, 10.36, 44.14], [0.44, 8.32, 44.14], [4.88, 10.29, 42.75], [1.94, 10.29, 42.67], [0.32, 8.35, 41.28], [3.15, 10.36, 41.29], [3.38, 8.32, 41.29], [1.94, 10.29, 39.9], [4.88, 10.29, 39.82], [3.26, 8.35, 38.43], [0.21, 10.36, 38.43], [0.44, 8.32, 38.43], [4.86, 10.31, 37.0], [1.97, 10.31, 36.98], [0.31, 8.32, 35.66], [3.25, 10.35, 35.64], [3.38, 8.33, 35.52], [1.82, 10.32, 34.32], [4.7, 10.29, 33.93], [3.22, 8.39, 32.63], [0.52, 10.37, 33.04], [0.5, 8.29, 32.99], [1.62, 10.25, 31.6], [4.65, 2.43, 50.98], [3.23, 0.47, 49.88], [0.03, 2.43, 49.8], [0.51, 0.46, 49.88], [4.84, 2.43, 48.35], [1.98, 2.43, 48.42], [0.33, 0.47, 46.96], [3.15, 2.46, 47.01], [3.37, 0.45, 47.0], [1.94, 2.42, 45.6], [4.88, 2.42, 45.52], [3.26, 0.48, 44.14], [0.21, 2.49, 44.14], [0.44, 0.45, 44.14], [4.88, 2.42, 42.75], [1.94, 2.42, 42.67], [0.32, 0.48, 41.28], [3.15, 2.49, 41.29], [3.38, 0.45, 41.29], [1.94, 2.42, 39.9], [4.88, 2.42, 39.82], [3.26, 0.48, 38.43], [0.21, 2.49, 38.43], [0.44, 0.45, 38.43], [4.88, 2.43, 37.06], [1.92, 2.42, 36.88], [0.33, 0.53, 35.65], [3.15, 2.52, 35.48], [3.4, 0.43, 35.53], [1.99, 2.46, 34.05], [4.86, 2.51, 34.19], [3.25, 0.42, 32.61], [0.17, 2.46, 32.85], [0.48, 0.49, 32.94], [4.88, 2.19, 31.5], [4.65, 6.37, 50.98], [3.23, 4.4, 49.88], [0.03, 6.37, 49.8], [0.51, 4.4, 49.88], [4.84, 6.36, 48.35], [1.98, 6.36, 48.42], [0.33, 4.41, 46.96], [3.15, 6.39, 47.01], [3.37, 4.38, 47.0], [1.94, 6.36, 45.6], [4.88, 6.36, 45.52], [3.26, 4.42, 44.14], [0.21, 6.42, 44.14], [0.44, 4.38, 44.14], [4.88, 6.36, 42.75], [1.94, 6.36, 42.67], [0.32, 4.42, 41.28], [3.15, 6.42, 41.29], [3.38, 4.38, 41.29], [1.94, 6.36, 39.9], [4.88, 6.36, 39.82], [3.26, 4.42, 38.43], [0.21, 6.42, 38.43], [0.44, 4.38, 38.43], [4.88, 6.37, 37.06], [1.92, 6.38, 36.87], [0.33, 4.42, 35.62], [3.15, 6.37, 35.48], [3.37, 4.39, 35.6], [2.0, 6.31, 34.04], [4.87, 6.29, 34.2], [3.43, 4.44, 32.13], [0.18, 6.45, 32.86], [0.5, 4.37, 32.55], [4.9, 6.66, 31.51]], "relaxed_positions_A": [[0.82, 1.59, 6.62], [4.79, 10.03, 6.96], [3.76, 4.32, 6.62], [1.85, 7.67, 6.96], [1.24, 9.85, 6.92], [4.61, 2.26, 7.09], [4.18, 7.85, 6.92], [1.67, 3.64, 7.09], [0.28, 0.32, 8.51], [3.23, 5.58, 8.52], [0.26, 6.09, 8.76], [3.19, 11.62, 8.75], [4.49, 7.27, 8.89], [1.43, 4.41, 9.02], [4.36, 1.49, 9.02], [1.54, 10.44, 8.89], [5.47, 9.19, 9.03], [0.03, 3.01, 9.53], [2.97, 2.89, 9.53], [2.53, 8.52, 9.03], [1.24, 1.54, 11.01], [4.63, 10.25, 11.02], [4.18, 4.36, 11.01], [1.69, 7.46, 11.02], [1.18, 10.56, 10.95], [4.71, 1.02, 11.03], [4.12, 7.15, 10.95], [1.77, 4.88, 11.03], [0.18, 2.82, 12.8], [5.7, 8.99, 12.8], [2.76, 8.72, 12.8], [3.12, 3.09, 12.8], [1.42, 4.43, 13.06], [4.46, 7.37, 13.06], [1.52, 10.34, 13.06], [4.36, 1.47, 13.06], [0.0, 5.9, 13.24], [2.94, 0.0, 13.24], [0.0, 0.0, 13.45], [2.94, 5.9, 13.45], [1.19, 1.45, 15.11], [4.69, 10.35, 15.11], [4.13, 4.45, 15.11], [1.75, 7.35, 15.11], [1.32, 9.95, 15.11], [4.56, 1.86, 15.11], [4.26, 7.76, 15.11], [1.62, 4.04, 15.11], [0.0, 0.0, 16.76], [2.94, 5.9, 16.76], [0.0, 5.9, 16.97], [2.94, 0.0, 16.97], [4.46, 7.37, 17.15], [1.42, 4.43, 17.15], [4.36, 1.47, 17.15], [1.52, 10.34, 17.15], [5.7, 8.99, 17.42], [0.18, 2.82, 17.42], [3.12, 3.09, 17.42], [2.76, 8.72, 17.42], [1.23, 1.52, 19.2], [4.65, 10.28, 19.2], [4.17, 4.38, 19.2], [1.71, 7.42, 19.2], [1.18, 10.69, 19.2], [4.7, 1.11, 19.2], [4.12, 7.01, 19.2], [1.76, 4.79, 19.2], [0.18, 2.82, 20.99], [5.7, 8.99, 20.99], [2.76, 8.72, 20.99], [3.12, 3.09, 20.99], [1.42, 4.43, 21.25], [4.46, 7.37, 21.25], [1.52, 10.34, 21.25], [4.36, 1.47, 21.25], [0.0, 5.9, 21.43], [2.94, 0.0, 21.43], [0.0, 0.0, 21.64], [2.94, 5.9, 21.64], [1.19, 1.45, 23.3], [4.69, 10.35, 23.3], [4.13, 4.45, 23.3], [1.75, 7.35, 23.3], [1.32, 9.95, 23.3], [4.56, 1.86, 23.3], [4.26, 7.76, 23.3], [1.62, 4.04, 23.3], [0.0, 0.0, 24.96], [2.94, 5.9, 24.96], [5.79, 5.81, 25.39], [2.91, 0.01, 25.11], [4.42, 7.46, 25.37], [1.47, 4.42, 25.31], [4.32, 1.45, 25.33], [1.49, 10.34, 25.36], [5.77, 8.92, 25.62], [0.19, 2.82, 25.67], [3.14, 3.1, 25.45], [2.74, 8.69, 25.51], [1.13, 1.53, 27.46], [4.46, 10.36, 28.01], [4.46, 4.53, 27.14], [1.58, 7.72, 27.46], [1.51, 10.39, 27.47], [4.48, 1.28, 27.42], [4.02, 7.08, 27.44], [1.93, 4.68, 27.36], [0.11, 2.94, 29.0], [5.79, 8.83, 29.36], [2.96, 8.84, 29.48], [2.9, 3.05, 29.78], [1.47, 4.54, 29.22], [4.41, 7.22, 29.44], [1.48, 10.41, 29.53], [4.38, 1.65, 29.43], [5.74, 5.75, 29.1], [3.03, 0.04, 29.75], [5.84, -0.0, 29.48], [2.72, 5.96, 30.08], [4.68, 10.29, 50.96], [3.25, 8.32, 49.87], [0.06, 10.29, 49.78], [0.53, 8.32, 49.86], [4.86, 10.28, 48.33], [2.0, 10.28, 48.41], [0.36, 8.32, 46.94], [3.18, 10.31, 46.99], [3.4, 8.3, 46.98], [1.96, 10.27, 45.58], [4.9, 10.27, 45.51], [3.28, 8.34, 44.12], [0.24, 10.34, 44.12], [0.47, 8.3, 44.12], [4.9, 10.27, 42.73], [1.96, 10.27, 42.66], [0.34, 8.34, 41.27], [3.18, 10.34, 41.27], [3.41, 8.3, 41.27], [1.96, 10.27, 39.88], [4.9, 10.27, 39.81], [3.28, 8.34, 38.42], [0.24, 10.34, 38.42], [0.47, 8.3, 38.42], [4.88, 10.29, 37.0], [1.98, 10.28, 36.98], [0.32, 8.29, 35.65], [3.25, 10.33, 35.61], [3.39, 8.31, 35.53], [1.8, 10.3, 34.32], [4.66, 10.29, 33.94], [3.2, 8.36, 32.58], [0.5, 10.27, 33.03], [0.47, 8.31, 32.98], [1.61, 10.27, 31.62], [4.68, 2.42, 50.96], [3.25, 0.45, 49.87], [0.06, 2.42, 49.78], [0.53, 0.45, 49.86], [4.86, 2.41, 48.33], [2.0, 2.41, 48.41], [0.36, 0.46, 46.94], [3.18, 2.44, 46.99], [3.4, 0.43, 46.98], [1.96, 2.4, 45.58], [4.9, 2.4, 45.51], [3.28, 0.47, 44.12], [0.24, 2.47, 44.12], [0.47, 0.43, 44.12], [4.9, 2.4, 42.73], [1.96, 2.4, 42.66], [0.34, 0.47, 41.27], [3.18, 2.47, 41.27], [3.41, 0.43, 41.27], [1.96, 2.4, 39.88], [4.9, 2.4, 39.81], [3.28, 0.47, 38.42], [0.24, 2.47, 38.42], [0.47, 0.43, 38.42], [4.89, 2.42, 37.06], [1.93, 2.4, 36.89], [0.33, 0.5, 35.64], [3.16, 2.5, 35.47], [3.39, 0.42, 35.55], [1.99, 2.46, 34.05], [4.85, 2.47, 34.22], [3.22, 0.39, 32.57], [0.15, 2.39, 32.85], [0.47, 0.49, 32.94], [4.86, 2.19, 31.51], [4.68, 6.35, 50.96], [3.25, 4.38, 49.87], [0.06, 6.35, 49.78], [0.53, 4.38, 49.86], [4.86, 6.34, 48.33], [2.0, 6.35, 48.41], [0.36, 4.39, 46.94], [3.18, 6.37, 46.99], [3.4, 4.37, 46.98], [1.96, 6.34, 45.58], [4.9, 6.34, 45.51], [3.28, 4.4, 44.12], [0.24, 6.4, 44.12], [0.47, 4.36, 44.12], [4.9, 6.34, 42.73], [1.96, 6.34, 42.66], [0.34, 4.4, 41.27], [3.18, 6.4, 41.27], [3.41, 4.36, 41.27], [1.96, 6.34, 39.88], [4.9, 6.34, 39.81], [3.28, 4.4, 38.42], [0.24, 6.4, 38.42], [0.47, 4.36, 38.42], [4.89, 6.35, 37.07], [1.93, 6.36, 36.89], [0.34, 4.4, 35.6], [3.16, 6.36, 35.47], [3.37, 4.38, 35.61], [1.99, 6.32, 34.05], [4.86, 6.28, 34.21], [3.43, 4.42, 32.09], [0.17, 6.37, 32.86], [0.47, 4.39, 32.6], [4.9, 6.65, 31.53]], "largest_force_eV_per_A": 0.051}, "notes_on_the_results": {"warnings": ["In the slab of BaTiO₃, the elements' potentials have shifted from the bulk's by amounts that differ by 0.46 eV, and their mean places its edges.", "BaTiO₃'s bare levels, and so the dipole, are those of its partly filled plane, and may be far from a real surface's. So may the line-up, where the crystals hardly bond.", "The joined cell has rearranged, moving an atom of O in BaTiO₃ by 2.6 Å, and another search could end elsewhere."]}, "run_times": ["structure search with the learned potential PET-MAD and D3 (225 atoms): 926 s on 16 vCPUs (AMD EPYC).", "r²SCAN+rVV10 potentials and edges of a bulk crystal in our DFT code, 2 runs (5 to 40 atoms): 16 to 17 s each on 16 vCPUs (Intel Xeon).", "HSE06 band edges of a bulk crystal in our DFT code (40 atoms): 50 s on 60 vCPUs (AMD EPYC).", "HSE06 band edges of a bulk crystal in our DFT code (5 atoms): 19 s on 16 vCPUs (Intel Xeon).", "r²SCAN+rVV10 relaxation of a slab in our DFT code, 7 runs (105 to 225 atoms): 122 to 2,058 s each on 16 vCPUs (AMD EPYC, Intel Xeon).", "r²SCAN+rVV10 single point of a slab in our DFT code, 7 runs (105 to 225 atoms): 57 to 356 s each on 16 vCPUs (AMD EPYC, Intel Xeon)."]}